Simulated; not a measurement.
{"property": "how strain changes a point defect's energies", "host": "silicon", "formula": "Si", "defect": "Ga on a site of Si paired with S on a site of Si", "symbol": "Ga_Si–S_Si", "method": "Plane-wave PAW DFT, in a supercell of 256 sites with one k-point away from Γ, Gaussian smearing of 0.01 eV and no symmetry, at 0 K and without vibrations, dispersion or spin–orbit coupling. Each charge starts from its own lowest site, structure and spin, which a search of many sites, rebonded shapes and random moves had found in r²SCAN and HSE06, without strain and with an older build. HSE06 relaxed the atoms to 0.005 eV/Å without strain, and to 0.01 at each strain of the series. DD-r²SCAN and r²SCAN each moved the atoms again, without strain. Each method has its own lattice and elastic constants, and its cutoff's middle is 390 eV in HSE06, 450 eV in DD-r²SCAN and 450 eV in r²SCAN. DD-r²SCAN is a dielectric-dependent global hybrid on r²SCAN, whose 8.5% of exact exchange is the inverse of r²SCAN's optical permittivity. G₀W₀ gives only the slope of the host's gap, on r²SCAN's orbitals and lattice and among 6×6×6 k-points, and warned that its gap or screening isn't converged. Each relaxed cell was searched for lower electronic states, with an open shell's net spin held. A strained one starts from the unstrained structure and magnetic order, so another form may come lower under strain. Dipoles come from the stress less the perfect supercell's, averaged over the defect's own symmetry. Charged formation energies have Kumagai and Oba's correction, with r²SCAN's static permittivity and its slope in the strain. Their dipoles take the band edge's own slope, in place of the program's estimated offset.", "known_error": "Against measurements, and as a share of their mean size, HSE06 missed the volumes of 12 dopants in Si, Ge, GaAs and diamond by 20% on average, the pressure shifts of 16 levels in Si, Ge, GaAs and InP by 19%, and the traceless dipoles of 6 defects in Si and diamond by 26%, with every clear sign right. Most of those levels' shifts are largely the band's own. No other host was checked, and so no oxide or nitride.", "definitions": "Strain and stress are positive in tension. The conventional cell's a lies along x and its b in the plane of x and y, and tensors are listed as xx, yy, zz, yz, xz and xy. The elastic dipole is minus the formation energy's slope in the strain, with the atoms' chemical potentials fixed. The relaxation volume is that energy's slope in the pressure, where 1 Å³ is 6.24 meV/GPa. It's the crystal's change of volume at a fixed number of sites. An atom's listed neighbours are only its nearest, and may leave out bonds that are over about a tenth longer. A charged defect's values depend on where its electrons go, and have the Fermi level tied to the valence band's top unless they name the conduction band. Where a strain splits either edge, dipoles and slopes take its mean, while the series takes the highest valence state and the lowest conduction one. Under biaxial strain the crystal is a film on the named plane with a free face, and under uniaxial stress a bar along the named direction with free sides, both by linear elasticity. Slopes are for the printed orientation under each equivalent plane or direction. The series takes at each sign the one that lowers the energy most, as if the defect could turn. Each charge is oriented and turned by itself, so the difference of two charges' printed slopes needn't be a level's.", "notes": [], "host_crystal": {"space_group": "Fd-3m", "a_b_c_Å": {"HSE06": [5.439, 5.439, 5.439], "DD-r²SCAN": [5.438, 5.438, 5.438], "r²SCAN": [5.444, 5.444, 5.444]}, "volume_per_atom_Å3": {"HSE06": 20.11, "DD-r²SCAN": 20.1, "r²SCAN": 20.17}, "bulk_modulus_GPa": {"HSE06": 98, "DD-r²SCAN": 99, "r²SCAN": 97}, "elastic_constants_in_HSE06_GPa": {"C11": 169, "C12": 63, "C44": 81}, "band_gap_eV": {"HSE06": 1.14, "DD-r²SCAN": 1.13, "r²SCAN": 0.77}, "gap_under_pressure_meV_per_GPa": {"HSE06": -17.8, "DD-r²SCAN": -17.0, "r²SCAN": -17.7, "G₀W₀": -15.4}, "dipole_to_add_per_unit_charge_for_the_conduction_band_in_HSE06_eV": [-1.7, -1.7, -1.7, 0.0, 0.0, 0.0]}, "states": [{"charge": 1, "net_spin_μB": 0, "structure_in_HSE06": {"point_group_within_0.04_Å": "3m", "in_words": "One S has 3 Si at 2.35 Å and 1 Ga at 2.64 Å, and lies on a site of Si, which in the perfect crystal has 4 neighbours at a mean 2.35 Å. One Ga has 3 Si at 2.38 Å and 1 S at 2.64 Å, and lies 0.17 Å from a site of Si, which in the perfect crystal has 4 neighbours at a mean 2.35 Å.", "nearest_atoms_Å": ["Ga -0.76 0.76 0.76", "S 0.76 -0.76 -0.76", "Si -0.66 -2.09 -2.09", "Si 2.09 0.66 -2.09", "Si 2.09 -2.09 0.66", "Si 0.76 2.05 2.05", "Si -2.05 2.05 -0.76", "Si -2.05 -0.76 2.05"]}, "Bader_charges_and_volumes_in_HSE06": "S -1.29 e and 26.5 Å³; Ga +0.37 e and 18.8 Å³", "elastic_dipole_eV": {"HSE06": [1.8, 1.8, 1.8, 0.3, -0.3, -0.3], "DD-r²SCAN": [1.6, 1.6, 1.6, 0.2, -0.2, -0.2], "r²SCAN": [1.6, 1.6, 1.6, 0.2, -0.2, -0.2]}, "relaxation_volume_Å3": {"HSE06": 2.9, "DD-r²SCAN": 2.5, "r²SCAN": 2.6}, "relaxation_volume_with_the_Fermi_level_at_the_conduction_band_Å3": {"HSE06": 0.1, "DD-r²SCAN": -0.2, "r²SCAN": -0.2}, "slopes_of_the_formation_energy": {"meV_per_%_of_biaxial_strain": {"(0 0 1), (0 1 0), (1 0 0)": {"HSE06": -22, "DD-r²SCAN": -20, "r²SCAN": -20}}, "meV_per_%_of_strain_under_uniaxial_stress": {"[1 1 0], [1 0 1], [0 1 -1]": {"HSE06": -8, "DD-r²SCAN": -7, "r²SCAN": -7}, "[1 -1 0], [1 0 -1], [0 1 1]": {"HSE06": -13, "DD-r²SCAN": -12, "r²SCAN": -12}}}}, {"charge": 0, "net_spin_μB": 1, "structure_in_HSE06": {"point_group_within_0.04_Å": "3m", "in_words": "One S has 3 Si at 2.39 Å and 1 Ga at 2.58 Å, and lies on a site of Si, which in the perfect crystal has 4 neighbours at a mean 2.35 Å. One Ga has 3 Si at 2.38 Å and 1 S at 2.58 Å, and lies on a site of Si, which in the perfect crystal has 4 neighbours at a mean 2.35 Å. The largest moments, in μB, are 0.10 on Si, 0.10 on Si and 0.10 on Si.", "nearest_atoms_Å": ["S -0.74 -0.74 0.74", "Ga 0.74 0.74 -0.74", "Si 2.06 -0.73 -2.06", "Si -0.73 2.06 -2.06", "Si 2.06 2.06 0.73", "Si -2.08 -2.08 -0.73", "Si 0.73 -2.08 2.08", "Si -2.08 0.73 2.08"]}, "Bader_charges_and_volumes_in_HSE06": "S -1.20 e and 26.2 Å³; Ga +0.39 e and 18.5 Å³", "elastic_dipole_eV": {"HSE06": [1.2, 1.2, 1.2, 1.1, 1.1, -1.1], "DD-r²SCAN": [1.1, 1.1, 1.1, 1.2, 1.2, -1.2], "r²SCAN": [1.0, 1.0, 1.0, 1.1, 1.1, -1.1]}, "relaxation_volume_Å3": {"HSE06": 1.9, "DD-r²SCAN": 1.7, "r²SCAN": 1.6}, "slopes_of_the_formation_energy": {"meV_per_%_of_biaxial_strain": {"(0 0 1), (0 1 0), (1 0 0)": {"HSE06": -15, "DD-r²SCAN": -13, "r²SCAN": -13}}, "meV_per_%_of_strain_under_uniaxial_stress": {"[1 1 0], [1 0 -1], [0 1 -1]": {"HSE06": 5, "DD-r²SCAN": 6, "r²SCAN": 6}, "[1 -1 0], [0 1 1], [1 0 1]": {"HSE06": -19, "DD-r²SCAN": -19, "r²SCAN": -18}}}}], "levels": [{"transition": "(+1/0)", "above_the_valence_band_eV": {"HSE06": 0.95, "DD-r²SCAN": 0.87, "r²SCAN": 0.62}, "growth_of_its_distance_from_the_valence_band_meV_per_GPa": {"HSE06": -6, "DD-r²SCAN": -5, "r²SCAN": -6}, "growth_of_its_distance_from_the_conduction_band_meV_per_GPa": {"HSE06": -12, "DD-r²SCAN": -12, "r²SCAN": -12}}], "agreement_of_the_methods": "Each of the defect's volumes and slopes has 3 methods. Of the 8 that aren't close to zero, they agree on every sign, and their range is a median 13% of the largest size. They agree on the order of the charges' volumes. With r²SCAN in a supercell of 512 sites with its own shape and k-point, the relaxation volume of the charge +1 is 2.6 Å³ against 2.6, which differs by 0% of the host's volume per atom. Its dipole's components change by up to 0.0 eV and its principal values by 0.0, of at most 2.0. With r²SCAN in a supercell of 512 sites with its own shape and k-point, the relaxation volume of the charge 0 is 1.4 Å³ against 1.6, which differs by 1% of the host's volume per atom. Its dipole's components change by up to 0.2 eV and its principal values by 0.5, of at most 2.1.", "series_in_HSE06": {"hydrostatic_pressure": {"volume_change_%": [-1.5, 0.0, 1.5], "pressure_GPa": [1.52, 0.0, -1.42], "band_gap_eV": [1.109, 1.136, 1.162], "charge_+1": {"change_in_formation_energy_meV": [26, 0, -28], "the_same_at_the_conduction_band_meV": [-1, 0, -3], "mean_distance_from_S_to_its_3_nearest_Si_Å": [2.342, 2.355, 2.368], "mean_distance_from_Ga_to_its_3_nearest_Si_Å": [2.367, 2.377, 2.387]}, "charge_0": {"change_in_formation_energy_meV": [16, 0, -20], "mean_distance_from_S_to_its_3_nearest_Si_Å": [2.374, 2.389, 2.405], "mean_distance_from_Ga_to_its_3_nearest_Si_Å": [2.369, 2.38, 2.391]}, "(+1/0)_above_the_valence_band_eV": [0.944, 0.954, 0.962]}, "biaxial_strain_on_(0 0 1)_unless_another_is_named": {"strain_%": [-2.0, -1.0, 0.0, 1.0, 2.0], "stress_GPa": [-3.92, -1.9, 0.0, 1.8, 3.49], "volume_change_per_unit_strain": 1.26, "band_gap_eV": [0.89, 1.015, 1.136, 0.965, 0.799], "rise_of_the_valence_top_beyond_its_mean_slope_meV": [97, 46, 0, 86, 169], "what_spin–orbit_coupling_would_add_to_that_rise_meV": [0, 0, 0, -14, -16], "charge_+1": {"change_in_formation_energy_meV": [124, 64, 0, 59, 106], "the_same_at_the_conduction_band_meV": [-122, -57, 0, -112, -231], "mean_distance_from_S_to_its_3_nearest_Si_Å": [2.334, 2.344, 2.355, 2.366, 2.375], "mean_distance_from_Ga_to_its_3_nearest_Si_Å": [2.36, 2.368, 2.377, 2.386, 2.394]}, "charge_0": {"change_in_formation_energy_meV": [-26, -1, 0, -31, -91], "mean_distance_from_S_to_its_3_nearest_Si_Å": [2.363, 2.376, 2.389, 2.399, 2.406], "mean_distance_from_Ga_to_its_3_nearest_Si_Å": [2.362, 2.371, 2.38, 2.389, 2.399]}, "(+1/0)_above_the_valence_band_eV": [0.805, 0.889, 0.954, 0.864, 0.757]}, "uniaxial_stress_along_[1 1 0]_unless_another_is_named": {"strain_%": [-1.0, 0.0, 1.0], "stress_GPa": [-1.76, 0.0, 1.7], "volume_change_per_unit_strain": 0.59, "band_gap_eV": [1.027, 1.136, 1.048], "rise_of_the_valence_top_beyond_its_mean_slope_meV": [74, 0, 40], "what_spin–orbit_coupling_would_add_to_that_rise_meV": [-13, 0, -5], "charge_+1": {"direction": ["[1 1 0]", null, "[1 -1 0]"], "change_in_formation_energy_meV": [80, 0, 24], "the_same_at_the_conduction_band_meV": [-29, 0, -64], "mean_distance_from_S_to_its_3_nearest_Si_Å": [2.347, 2.355, 2.356], "mean_distance_from_Ga_to_its_3_nearest_Si_Å": [2.371, 2.377, 2.378]}, "charge_0": {"direction": ["[1 1 0]", null, "[1 -1 0]"], "change_in_formation_energy_meV": [-10, 0, -35], "mean_distance_from_S_to_its_3_nearest_Si_Å": [2.386, 2.389, 2.396], "mean_distance_from_Ga_to_its_3_nearest_Si_Å": [2.378, 2.38, 2.387]}, "(+1/0)_above_the_valence_band_eV": [0.864, 0.954, 0.895]}}, "run_times": ["HSE06 relaxation and search for lower states of the perfect supercell, in the DFT code (256 atoms): 30 s on one H200.", "HSE06 relaxation and search for lower states, in the DFT code, 2 runs (256 atoms): 39 to 52 s each on one H100.", "HSE06 relaxations and searches for lower states under strain of the perfect supercell, in the DFT code, 2 runs (256 atoms): 59 to 105 s each on one H100.", "HSE06 relaxations and searches for lower states under strain of the perfect supercell, in the DFT code, 2 runs (256 atoms): 61 to 65 s each on one H200.", "HSE06 relaxations and searches for lower states under strain, in the DFT code, 2 runs (256 atoms): 252 to 352 s each on one H100.", "DD-r²SCAN relaxation and search for lower states of the perfect supercell, in the DFT code (256 atoms): 47 s on one H200.", "DD-r²SCAN relaxation and search for lower states, in the DFT code, 2 runs (256 atoms): 53 to 67 s each on one H100.", "r²SCAN relaxation and search for lower states of the perfect supercell, in the DFT code (256 atoms): 158 s on 16 vCPUs (AMD EPYC).", "r²SCAN relaxation and search for lower states, in the DFT code, 2 runs (256 atoms): 225 to 864 s each on 16 vCPUs (AMD EPYC 9755).", "r²SCAN relaxation and search for lower states of the perfect supercell, in the DFT code (512 atoms): 308 s on 32 vCPUs (AMD EPYC).", "r²SCAN relaxation and search for lower states, in the DFT code, 2 runs (512 atoms): 656 to 2,093 s each on 32 vCPUs (AMD EPYC 9755)."]}